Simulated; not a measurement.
{"formula": "YPt3Sn", "space_group": "I4mm", "property": "plasma frequency and Fermi velocity", "method": {"name": "r²SCAN", "program": "The DFT code and BoltzTraP2 26.3.1", "known_error": "In our tests on 28 metals, its plasma frequencies missed the measured ones by 13% in the median and were mostly too high, most of all in the magnets Fe and FeSn, at 1.7 and 2.6 times the measured."}, "notes": ["BoltzTraP2 interpolated the bands from 525 irreducible k-points. The sums over the Fermi surface are at 300 K, without spin–orbit coupling. The plasma frequency is Drude's, unscreened. All electrons are taken to have one mean free path λ, which isn't calculated. Correlations that make electrons heavier are left out."], "caution": "The crystal's structure or ground state is in some doubt; see the notes after the results.", "values": {"plasma_frequency_eV": 4.1, "rms_fermi_velocity_1e5_m_per_s": 5.29, "resistivity_times_mean_free_path_1e-16_ohm_m2": 16.2, "lowest_plasma_frequency_eV": 3.9, "highest_plasma_frequency_eV": 4.47, "resistivity_times_mean_free_path_along_best_axis_1e-16_ohm_m2": 13.7, "resistivity_times_mean_free_path_along_worst_axis_1e-16_ohm_m2": 17.8}, "structure": {"cell": {"a": 4.065, "c": 12.218}, "sites": [["Y", "2a", 0, 0, 0], ["Pt", "2a", 0, 0, 0.455], ["Pt", "4b", 0, 0.5, 0.3034], ["Sn", "2a", 0, 0, 0.6635]], "relaxed_in": "r²SCAN", "starting_structure": "a guess, made by putting other elements into a known structure and scaling its cell"}, "ground_state": {"method": "r²SCAN", "program": "dft", "energy_above_hull_meV_per_atom": 118, "magnetic_order": "none"}, "notes_on_the_results": {"notes": ["The plasma frequency is 3.90 eV in the ab plane and 4.47 along c, with a root mean square of 4.10. On their own k-mesh, these sums have 0.46 states per eV and atom at the Fermi level.", "The resistivity times λ is 17.8 × 10⁻¹⁶ Ω m² in the ab plane and 13.7 along c, with a harmonic mean of 16.2.", "The remaining notes are on the crystal's structure and ground state.", "The crystal's relaxation moved far from the starting structure."]}, "run_times": {"this_property": ["r²SCAN single point with band energies, 4 runs (5 atoms, 512 k-points): from 16 s (bands at 87 k-points) to 28 s (bands at 320 k-points) on 4 vCPUs (AMD EPYC), summing to 86 s.", "r²SCAN single point with band energies (5 atoms, 512 k-points, bands at 525 k-points): 15 s on 16 vCPUs (AMD EPYC).", "BoltzTraP2, band interpolation and Boltzmann transport, 3 runs (5 atoms, 4 bands): from 4 s (87 irreducible k-points) to 6 s (525 irreducible k-points) on 4 vCPUs (AMD EPYC), summing to 16 s.", "Together these used 11 vCPU-minutes."]}}